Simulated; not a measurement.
{"material": "P4₂/mnm TiO₂(110) on R-3m CuInO₂(01-12)", "family": "junctions of semiconductors and insulators", "design": {"substrate": "CuInO2", "film": "TiO2", "fit": 1}, "method": "One abrupt interface between two stoichiometric slabs in vacuum, at 0 K, with the film strained to the substrate. The bulk runs that line the slabs up are on that build too, but HSE06's edges are from an earlier one, and keep the places that they have there against the middle of r²SCAN+rVV10's gap. Indices are on the axes of each space group's standard setting. Each crystal was relaxed beforehand in r²SCAN+rVV10 in VASP. The learned potential PET-MAD ranked its faces and endings, and with D3 chose the arrangement, and but for magnetic metals and some other magnets set the film's thinning and inner displacements and each slab's far face, which DFT at first holds as they are. On earlier builds of our DFT code (PAW, 480 eV, dipole correction), r²SCAN+rVV10 first relaxed up to 6 Å on each side of the interface, and the same atoms of each slab alone, for up to three pairs of endings. The reported pair is the one that then had the highest work of separation less the cost of its two cuts, which is the potential's less what the bare slabs gain in DFT. Our DFT code's own optimiser moved every atom of the film, in the joined cell and alone, and the substrate's outer layers in the joined cell. The bare substrate stayed as it was. Band edges are those of the unstrained bulk crystals in HSE06, plus any spin–orbit shift, lined up by the atoms' potentials in each slab's middle, and followed to the interface along any field there. The spin–orbit shifts of CuInO₂ are from r²SCAN in VASP.", "check_against_measurements": {"summary": "The valence offsets were compared with published measurements on 103 pairs, whatever face was measured, and the conduction offsets on 40, many of them derived from measured gaps. They were 0.91 and 0.93 eV off (root mean square). Half of the valence offsets were within 0.38 eV, but 19 missed by over 1 eV, and the worst by 3.9 eV. Sorted afterwards, those with a face that is said to be made neutral by a partly filled plane, or with a warning of a field, did no better than predicting no change, and those with a gap of over 6 eV were about 1.2 eV off. The work and the dipole are unchecked. About a fifth of the library was added after this comparison: most of its magnets, ordered alloys and semimetals, every crystal of over 24 atoms, and those with Pr, Nd or a noble gas.", "properties": {"valence offset": {"bar": "missed, with a mean error in a change of 0.92 eV, against a bar of 0.35 and 1.76 for predicting no change", "least_change_taken_as_resolved": "0.95 eV"}, "conduction offset": {"bar": "missed, with a mean error in a change of 0.70 eV, against a bar of 0.35 and 1.42 for predicting no change", "least_change_taken_as_resolved": "0.95 eV"}}}, "known_limit": "Our DFT code often warns that a k-mesh, which is shifted off Γ, lacks the crystal's symmetry. For 107 bulk crystals with that warning, the HSE06 gaps were within 0.1 eV of VASP's. Its effect on the slabs is untested.", "warnings": ["Nothing tests how far the two crystals would react in time, or whether this interface could be grown. Other faces, endings or oxygen contents can give very different values."], "caution": "Some of these results are doubtful; see the notes after them.", "substrate": {"formula": "CuInO2", "space_group": "R-3m", "lattice_lengths_A": [3.299, 3.299, 17.358], "face": "(01-12)", "cells_in_the_ending": 1, "outer_planes_before_relaxing": "O, CuIn at 0.6 Å, O at 1.1 Å, O at 2.7 Å", "on_the_relaxed_bare_face": "each element's outermost atom lies at a depth of 0.0 Å for O, 0.6 Å for Cu and 0.6 Å for In", "hse06_gap_eV": 1.68, "r2scan_rvv10_gap_without_spin_orbit_coupling_eV": 0.66, "spin_orbit_coupling_included": true, "bare_ionisation_energy_eV": 5.63, "bare_electron_affinity_eV": 3.95}, "film": {"formula": "TiO2", "space_group": "P4_2/mnm", "lattice_lengths_A": [4.587, 4.587, 2.957], "face": "(110)", "cells_in_the_ending": 1, "outer_planes_before_relaxing": "O, Ti₂O₂ at 1.3 Å, O at 2.5 Å", "on_the_relaxed_bare_face": "each element's outermost atom lies at a depth of 0.0 Å for O and 1.0 Å for Ti", "note": "The lattice lengths are the unstrained crystal's, and the bare levels the strained film's.", "hse06_gap_eV": 3.37, "r2scan_rvv10_gap_without_spin_orbit_coupling_eV": 2.2, "spin_orbit_coupling_included": false, "bare_ionisation_energy_eV": 8.05, "bare_electron_affinity_eV": 4.68}, "fit": "2 cells of TiO₂(110) on 2 of CuInO₂(01-12), with [001] along [01-1-1], in 40.2 Å² and 144 atoms; the film is strained by +3.0% and +1.7% in the plane, and started at −0.8% along its normal", "values": {"valence_offset_eV": -2.02, "conduction_offset_eV": -0.33, "work_of_separation_J_per_m2": 0.57, "shortest_distance_across_A": 2.02, "interface_dipole_eV": 0.4, "alignment": "staggered (type II), with the lower conduction edge in TiO₂ and the higher valence edge in CuInO₂"}, "standard_errors": {"valence_offset_eV": 0.2, "conduction_offset_eV": 0.2, "interface_dipole_eV": 0.2}, "definitions": {"valence_offset_eV": "The film's valence edge less the substrate's.", "conduction_offset_eV": "The film's conduction edge less the substrate's.", "work_of_separation_J_per_m2": "The energy to part the interface into two relaxed slabs, with the film still strained.", "shortest_distance_across_A": "The shortest distance between an atom of the substrate and one of the film.", "interface_dipole_eV": "How far joining raises the film's levels against the substrate's, from where a common vacuum level puts them.", "standard_errors": "Rough allowances for a field in a slab, charge in r²SCAN's bands or a semimetal's gap on the k-mesh. They aren't statistical, and leave out the method's own error."}, "search": ["the learned potential PET-MAD, with D3's dispersion, relaxed 32 placings, and has a work of separation of 0.80 J/m² for this one", "CuInO₂ ends, before relaxing and in one cell of its face, in O, CuIn at 0.6 Å, O at 1.1 Å, O at 2.7 Å", "TiO₂ ends, before relaxing and in one cell of its face, in O, Ti₂O₂ at 1.3 Å, O at 2.5 Å"], "other_endings": [], "bonding": "shortest distance across 2.02 Å (O–Cu, the film's atom first); contacts within 1.17 times their covalent radii and 0.7 Å of both atoms' shortest: O–Cu 2.5 per nm² at 2.02 Å, Ti–O 2.5 per nm² at 2.19 Å, O–In 2.5 per nm² at 2.24 Å, Ti–Cu 2.5 per nm² at 3.12 Å", "structure": {"cell_A": [[0.0, 6.091, 0.0], [-6.599, 0.0, 0.0], [0.0, 0.0, 56.0]], "symbols": "O Cu In O O Cu In O O Cu In O O Cu In O O Cu In O O Cu In O O Cu In O O Cu In O O Cu In O O Cu In O O Cu In O O Cu In O O Cu In O O Cu In O O Cu In O O Cu In O O Cu In O O Cu In O O Ti Ti O O O O Ti Ti O O O O Ti Ti O O O O Ti Ti O O O O Ti Ti O O O O Ti Ti O O O O Ti Ti O O O O Ti Ti O O O O Ti Ti O O O O Ti Ti O O O O Ti Ti O O O O Ti Ti O O O", "substrate_atoms": 72, "positions_from_the_learned_potential_A": [[-0.0, 0.64, 6.8], [-6.6, 5.0, 7.4], [-1.65, 1.77, 7.4], [-6.6, 3.21, 7.83], [-1.65, 1.6, 9.55], [-1.65, 5.95, 10.12], [-0.0, 2.92, 10.02], [-1.65, 4.2, 10.61], [-0.0, 2.47, 12.16], [-0.0, 0.73, 12.74], [-1.65, 3.78, 12.74], [-0.0, 5.08, 13.31], [-1.65, 3.36, 14.88], [-1.65, 1.62, 15.45], [-0.0, 4.67, 15.45], [-1.65, 5.98, 16.02], [-0.0, 4.26, 17.59], [-0.0, 2.52, 18.16], [-1.65, 5.56, 18.16], [-0.0, 0.78, 18.74], [-1.65, 5.15, 20.3], [-1.65, 3.41, 20.88], [-0.0, 0.37, 20.88], [-1.65, 1.67, 21.45], [-0.0, 6.04, 23.02], [-0.0, 4.3, 23.59], [-1.65, 1.26, 23.59], [-3.3, 2.57, 24.16], [-1.69, 0.83, 25.72], [-1.59, 5.17, 26.18], [-0.0, 2.02, 26.33], [-1.53, 3.44, 26.74], [-0.0, 1.89, 28.58], [-3.26, 0.29, 28.96], [-1.68, 3.47, 28.91], [-3.37, 4.71, 28.36], [-3.3, 0.64, 6.8], [-3.3, 5.0, 7.4], [-4.95, 1.77, 7.4], [-3.3, 3.21, 7.83], [-4.95, 1.6, 9.55], [-4.95, 5.95, 10.12], [-3.3, 2.92, 10.02], [-4.95, 4.2, 10.61], [-3.3, 2.47, 12.16], [-3.3, 0.73, 12.74], [-4.95, 3.78, 12.74], [-3.3, 5.08, 13.31], [-4.95, 3.36, 14.88], [-4.95, 1.62, 15.45], [-3.3, 4.67, 15.45], [-4.95, 5.98, 16.02], [-3.3, 4.26, 17.59], [-3.3, 2.52, 18.16], [-4.95, 5.56, 18.16], [-3.3, 0.78, 18.74], [-4.95, 5.15, 20.3], [-4.95, 3.41, 20.88], [-3.3, 0.37, 20.88], [-4.95, 1.67, 21.45], [-3.3, 6.04, 23.02], [-3.3, 4.3, 23.59], [-4.95, 1.26, 23.59], [-6.6, 2.57, 24.16], [-4.91, 0.83, 25.72], [-4.98, 5.16, 26.18], [-3.3, 2.24, 26.3], [-5.07, 3.42, 26.7], [-3.29, 2.08, 28.45], [-6.54, 0.12, 29.11], [-4.92, 3.36, 28.87], [-6.51, 4.44, 29.77], [-6.14, 0.99, 49.2], [-2.86, 1.01, 47.81], [-6.17, 5.5, 48.17], [-4.07, 5.57, 48.09], [-1.61, 5.57, 48.11], [-6.15, 1.05, 46.7], [-2.82, 1.02, 46.02], [-5.99, 1.01, 44.86], [-2.65, 5.59, 44.67], [-0.85, 5.61, 44.76], [-4.83, 5.6, 44.78], [-2.83, 1.03, 43.52], [-6.13, 1.03, 42.82], [-2.76, 0.89, 41.54], [-6.02, 5.54, 41.54], [-4.14, 5.62, 41.56], [-1.56, 5.58, 41.56], [-6.13, 1.03, 40.31], [-2.83, 1.03, 39.6], [-6.06, 0.89, 38.32], [-2.72, 5.54, 38.33], [-0.84, 5.62, 38.34], [-4.86, 5.58, 38.34], [-2.83, 1.03, 37.09], [-6.13, 1.03, 36.38], [-2.69, 0.96, 35.15], [-5.95, 5.57, 35.2], [-4.14, 5.6, 35.18], [-1.54, 5.58, 35.11], [-6.06, 1.06, 33.88], [-2.96, 1.01, 33.25], [-6.16, 1.09, 32.1], [-2.96, 5.54, 31.9], [-0.85, 5.65, 32.0], [-4.92, 5.59, 31.78], [-2.79, 0.96, 30.8], [-6.14, 4.04, 49.2], [-2.86, 4.05, 47.81], [-6.17, 2.46, 48.17], [-4.07, 2.53, 48.09], [-1.61, 2.53, 48.11], [-6.15, 4.1, 46.7], [-2.82, 4.07, 46.02], [-5.99, 4.06, 44.86], [-2.65, 2.55, 44.67], [-0.85, 2.56, 44.76], [-4.83, 2.55, 44.78], [-2.83, 4.07, 43.52], [-6.13, 4.08, 42.82], [-2.76, 3.94, 41.54], [-6.02, 2.49, 41.54], [-4.14, 2.58, 41.56], [-1.56, 2.53, 41.56], [-6.13, 4.07, 40.31], [-2.83, 4.08, 39.6], [-6.06, 3.94, 38.32], [-2.72, 2.49, 38.33], [-0.84, 2.58, 38.34], [-4.86, 2.53, 38.34], [-2.83, 4.07, 37.09], [-6.13, 4.08, 36.38], [-2.69, 4.0, 35.13], [-5.95, 2.57, 35.22], [-4.13, 2.56, 35.19], [-1.54, 2.53, 35.12], [-6.09, 4.07, 33.84], [-2.94, 4.04, 33.25], [-6.32, 4.17, 31.95], [-2.95, 2.45, 31.94], [-0.81, 2.52, 31.88], [-4.91, 2.52, 31.61], [-2.74, 3.98, 30.8]], "relaxed_positions_A": [[-0.0, 0.64, 6.8], [-6.6, 5.0, 7.4], [-1.65, 1.77, 7.4], [-6.6, 3.21, 7.83], [-1.65, 1.6, 9.55], [-1.65, 5.95, 10.12], [-0.0, 2.92, 10.02], [-1.65, 4.2, 10.61], [0.0, 2.47, 12.16], [0.0, 0.73, 12.74], [-1.65, 3.78, 12.74], [0.0, 5.08, 13.31], [-1.65, 3.36, 14.88], [-1.65, 1.62, 15.45], [0.0, 4.67, 15.45], [-1.65, 5.98, 16.02], [0.0, 4.26, 17.59], [0.0, 2.52, 18.16], [-1.65, 5.56, 18.16], [0.0, 0.78, 18.74], [-1.65, 5.15, 20.3], [-1.65, 3.41, 20.88], [0.0, 0.37, 20.88], [-1.65, 1.67, 21.45], [0.0, 6.04, 23.02], [0.0, 4.3, 23.59], [-1.65, 1.26, 23.59], [-3.3, 2.57, 24.16], [-1.68, 0.86, 25.74], [-1.58, 5.19, 26.18], [0.0, 2.07, 26.32], [-1.54, 3.47, 26.76], [0.0, 1.94, 28.61], [-3.26, 0.35, 28.98], [-1.65, 3.5, 28.92], [-3.35, 4.73, 28.5], [-3.3, 0.64, 6.8], [-3.3, 5.0, 7.4], [-4.95, 1.77, 7.4], [-3.3, 3.21, 7.83], [-4.95, 1.6, 9.55], [-4.95, 5.95, 10.12], [-3.3, 2.92, 10.02], [-4.95, 4.2, 10.61], [-3.3, 2.47, 12.16], [-3.3, 0.73, 12.74], [-4.95, 3.78, 12.74], [-3.3, 5.08, 13.31], [-4.95, 3.36, 14.88], [-4.95, 1.62, 15.45], [-3.3, 4.67, 15.45], [-4.95, 5.98, 16.02], [-3.3, 4.26, 17.59], [-3.3, 2.52, 18.16], [-4.95, 5.56, 18.16], [-3.3, 0.78, 18.74], [-4.95, 5.15, 20.3], [-4.95, 3.41, 20.88], [-3.3, 0.37, 20.88], [-4.95, 1.67, 21.45], [-3.3, 6.04, 23.02], [-3.3, 4.3, 23.59], [-4.95, 1.26, 23.59], [-6.6, 2.57, 24.16], [-4.91, 0.86, 25.74], [-5.0, 5.19, 26.16], [-3.29, 2.24, 26.3], [-5.04, 3.45, 26.71], [-3.28, 2.11, 28.47], [-6.5, 0.19, 29.21], [-4.92, 3.4, 28.86], [-6.47, 4.49, 29.84], [-6.06, 1.06, 49.32], [-2.77, 1.06, 47.9], [-6.08, 5.63, 48.31], [-3.99, 5.63, 48.2], [-1.52, 5.63, 48.21], [-6.06, 1.06, 46.83], [-2.75, 1.06, 46.12], [-5.93, 1.05, 45.02], [-2.59, 5.62, 44.73], [-0.77, 5.63, 44.86], [-4.77, 5.63, 44.88], [-2.75, 1.05, 43.61], [-6.06, 1.06, 42.89], [-2.68, 0.97, 41.54], [-5.94, 5.63, 41.74], [-4.05, 5.64, 41.66], [-1.5, 5.61, 41.64], [-6.05, 1.06, 40.39], [-2.76, 1.05, 39.68], [-5.96, 1.07, 38.51], [-2.62, 5.6, 38.36], [-0.76, 5.61, 38.43], [-4.8, 5.62, 38.43], [-2.76, 1.04, 37.19], [-6.07, 1.04, 36.44], [-2.64, 1.02, 35.17], [-5.91, 5.59, 35.29], [-4.07, 5.6, 35.26], [-1.49, 5.61, 35.2], [-6.0, 1.08, 33.95], [-2.88, 1.02, 33.31], [-6.1, 1.1, 32.16], [-2.89, 5.57, 31.93], [-0.77, 5.68, 32.07], [-4.84, 5.6, 31.86], [-2.73, 0.98, 30.83], [-6.06, 4.1, 49.32], [-2.77, 4.11, 47.9], [-6.08, 2.58, 48.31], [-3.99, 2.58, 48.2], [-1.52, 2.58, 48.21], [-6.06, 4.1, 46.83], [-2.75, 4.1, 46.12], [-5.93, 4.1, 45.01], [-2.59, 2.58, 44.73], [-0.77, 2.58, 44.86], [-4.77, 2.58, 44.87], [-2.75, 4.1, 43.61], [-6.06, 4.1, 42.89], [-2.68, 4.02, 41.55], [-5.94, 2.57, 41.74], [-4.05, 2.59, 41.66], [-1.5, 2.57, 41.65], [-6.05, 4.1, 40.39], [-2.76, 4.09, 39.68], [-5.97, 4.12, 38.54], [-2.62, 2.56, 38.36], [-0.76, 2.57, 38.42], [-4.8, 2.58, 38.42], [-2.75, 4.09, 37.2], [-6.07, 4.1, 36.45], [-2.67, 4.06, 35.13], [-5.91, 2.59, 35.3], [-4.07, 2.58, 35.28], [-1.5, 2.55, 35.21], [-6.05, 4.09, 33.91], [-2.85, 4.04, 33.31], [-6.26, 4.18, 32.0], [-2.89, 2.47, 31.96], [-0.73, 2.53, 31.94], [-4.84, 2.54, 31.69], [-2.63, 3.99, 30.87]], "largest_force_eV_per_A": 0.024}, "notes_on_the_results": {"warnings": ["In r²SCAN's narrower gaps the two crystals' bands overlap, so charge that passes between them may make the offsets too small.", "The film is thin, and has vacuum above it, so one under an electrode could keep more polarisation. Where the cell is wide enough, it may have lost its field by splitting into columns that are polarised in opposite directions, in a pattern that depends on the cell and can differ between the joined cell and the film alone. The comparison with measurements had nearly rigid films, and doesn't test a freed one."]}, "run_times": ["structure search with the learned potential PET-MAD and D3 (144 atoms): 302 s on 16 vCPUs (AMD EPYC).", "r²SCAN+rVV10 potentials and edges of a bulk crystal in our DFT code, 2 runs (4 to 6 atoms): 4 to 5 s each on 16 vCPUs (AMD EPYC).", "HSE06 band edges of a bulk crystal in our DFT code, 2 runs (4 to 6 atoms): 6 to 9 s each on 16 vCPUs (AMD EPYC).", "r²SCAN+rVV10 relaxation of a slab in our DFT code, 3 runs (72 to 144 atoms): 81 to 929 s each on 16 vCPUs (AMD EPYC, Intel Xeon).", "r²SCAN+rVV10 single point of a slab in our DFT code, 3 runs (72 to 144 atoms): 32 to 295 s each on 16 vCPUs (AMD EPYC, Intel Xeon).", "r²SCAN+rVV10 single point of a slab in our DFT code, 2 runs (144 atoms): 181 to 237 s each on 16 vCPUs (AMD EPYC, Intel Xeon).", "r²SCAN+rVV10 single point of a slab in our DFT code, 3 runs (72 atoms): 68 to 132 s each on 8 vCPUs (AMD EPYC, Intel Xeon).", "potentials and band edges of a bulk crystal in our DFT code, in r²SCAN+rVV10, 2 runs (4 to 6 atoms): 4 to 5 s each on 16 vCPUs (AMD EPYC).", "r²SCAN+rVV10 relaxation of a slab in our DFT code, by its own optimiser, 2 runs (72 to 144 atoms): 111 to 769 s each on 32 vCPUs (Intel Xeon).", "HSE06 band edges of CuInO₂, at listed points and over the zone, in our DFT code (4 atoms): 18 s on 16 vCPUs (Intel Xeon).", "HSE06 band edges of TiO₂, at listed points and over the zone, in our DFT code (6 atoms): 10 s on 16 vCPUs (AMD EPYC)."]}